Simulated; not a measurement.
{"series": "Ordered monolayers: R = butyl; bare NiAl(110); 4.33 molecules per nm²", "what_changes": "the head", "about": "These values are gathered from the members' own records, and the series may have further members that aren't given here. A pair of members is compared in the methods that have both. The methods disagree on it if two put it in opposite orders, each by more than any stated margin, and it's otherwise too close to tell if one is within that margin. Signs are counted likewise. A percentage is null where the mean size is within the margin. Agreement between methods doesn't show that they're right.", "quantities": [{"quantity": "the energy of the equation, per molecule, in eV", "methods_and_checks": ["Plane-wave PAW DFT in VASP 6.6.1, at 0 K with no vibrations. rev-vdW-DF2 relaxed the structures, and r²SCAN+rVV10, optB88-vdW and BEEF-vdW are single points on those. These calculations missed our marks against measured monolayers, as their changes of work function are off by 69 to 87%, mostly too negative, and their energies are unchecked. A second, harder search of 55 random layers found a packing over 0.1 eV lower for 3 of them, by up to 0.3 eV (16%). It moved their changes of work function, which depend strongly on the packing, by about 0.14 eV (12%) on average, and by up to 1.6 eV."], "members": [{"member": "R–COOH → RCOO* + ½ H₂", "rev-vdW-DF2": -1.79, "r²SCAN+rVV10": -1.76, "optB88-vdW": -2.07, "BEEF-vdW": -1.63}, {"member": "R–C≡CH → RCC* + ½ H₂", "rev-vdW-DF2": -1.54, "r²SCAN+rVV10": -1.76, "optB88-vdW": -1.54, "BEEF-vdW": -1.05}, {"member": "R–NH₂ → RNH₂*", "rev-vdW-DF2": -1.04, "r²SCAN+rVV10": -1.06, "optB88-vdW": -1.18, "BEEF-vdW": -0.71}, {"member": "R–PO(OH)₂ → RPO₃* + H₂", "note": "This layer is overcrowded: in rev-vdW-DF2 that of 3.46 per nm², at -3.15 eV a molecule, is lower even per area.", "rev-vdW-DF2": -2.43, "r²SCAN+rVV10": -2.45, "optB88-vdW": -2.78, "BEEF-vdW": -2.05}, {"member": "R–PO(OH)₂ → RPO₃H* + ½ H₂", "rev-vdW-DF2": -2.6, "r²SCAN+rVV10": -2.64, "optB88-vdW": -2.93, "BEEF-vdW": -2.31}, {"member": "R–SH → RS* + ½ H₂", "rev-vdW-DF2": -1.43, "r²SCAN+rVV10": -1.5, "optB88-vdW": -1.53, "BEEF-vdW": -1.01}, {"member": "R–SO₃H → RSO₃* + ½ H₂", "rev-vdW-DF2": -2.08, "r²SCAN+rVV10": -2.1, "optB88-vdW": -2.4, "BEEF-vdW": -1.87}], "agreement": {"margin": 0.1, "all methods": {"on_each_member's_sign": {"agree": 7, "disagree": 0}, "on_each_pair's_order": {"agree": 19, "disagree": 0, "too_close_to_tell": 2}}, "r²SCAN+rVV10 against rev-vdW-DF2": {"on_each_member's_sign": {"agree": 7, "disagree": 0}, "on_each_pair's_order": {"agree": 20, "disagree": 0, "too_close_to_tell": 1}, "mean_difference": -0.0514, "mean_absolute_difference_as_percent_of_the_mean_size": 3.3, "mean_absolute_difference_in_changes_between_members_as_percent_of_their_mean_size": 12.0}, "optB88-vdW against rev-vdW-DF2": {"on_each_member's_sign": {"agree": 7, "disagree": 0}, "on_each_pair's_order": {"agree": 20, "disagree": 0, "too_close_to_tell": 1}, "mean_difference": -0.217, "mean_absolute_difference_as_percent_of_the_mean_size": 11.8, "mean_absolute_difference_in_changes_between_members_as_percent_of_their_mean_size": 23.4}, "BEEF-vdW against rev-vdW-DF2": {"on_each_member's_sign": {"agree": 7, "disagree": 0}, "on_each_pair's_order": {"agree": 20, "disagree": 0, "too_close_to_tell": 1}, "mean_difference": 0.326, "mean_absolute_difference_as_percent_of_the_mean_size": 17.7, "mean_absolute_difference_in_changes_between_members_as_percent_of_their_mean_size": 20.8}}}, {"quantity": "the change of work function, in eV", "methods_and_checks": ["Plane-wave PAW DFT in VASP 6.6.1, at 0 K with no vibrations. rev-vdW-DF2 relaxed the structures, and r²SCAN+rVV10, optB88-vdW and BEEF-vdW are single points on those. These calculations missed our marks against measured monolayers, as their changes of work function are off by 69 to 87%, mostly too negative, and their energies are unchecked. A second, harder search of 55 random layers found a packing over 0.1 eV lower for 3 of them, by up to 0.3 eV (16%). It moved their changes of work function, which depend strongly on the packing, by about 0.14 eV (12%) on average, and by up to 1.6 eV."], "members": [{"member": "R–COOH → RCOO* + ½ H₂", "rev-vdW-DF2": -1.85, "r²SCAN+rVV10": -2.01, "optB88-vdW": -1.84, "BEEF-vdW": -1.77}, {"member": "R–C≡CH → RCC* + ½ H₂", "rev-vdW-DF2": -1.37, "r²SCAN+rVV10": -1.48, "optB88-vdW": -1.33, "BEEF-vdW": -1.29}, {"member": "R–NH₂ → RNH₂*", "rev-vdW-DF2": -2.89, "r²SCAN+rVV10": -3.04, "optB88-vdW": -2.88, "BEEF-vdW": -2.89}, {"member": "R–PO(OH)₂ → RPO₃* + H₂", "note": "This layer is overcrowded: in rev-vdW-DF2 that of 3.46 per nm², at -3.15 eV a molecule, is lower even per area.", "rev-vdW-DF2": -2.1, "r²SCAN+rVV10": -2.25, "optB88-vdW": -2.02, "BEEF-vdW": -1.99}, {"member": "R–PO(OH)₂ → RPO₃H* + ½ H₂", "rev-vdW-DF2": -1.92, "r²SCAN+rVV10": -2.03, "optB88-vdW": -1.89, "BEEF-vdW": -1.86}, {"member": "R–SH → RS* + ½ H₂", "rev-vdW-DF2": -1.29, "r²SCAN+rVV10": -1.41, "optB88-vdW": -1.24, "BEEF-vdW": -1.2}, {"member": "R–SO₃H → RSO₃* + ½ H₂", "rev-vdW-DF2": -1.4, "r²SCAN+rVV10": -1.48, "optB88-vdW": -1.37, "BEEF-vdW": -1.31}], "agreement": {"margin": 0.3, "all methods": {"on_each_member's_sign": {"agree": 7, "disagree": 0}, "on_each_pair's_order": {"agree": 15, "disagree": 0, "too_close_to_tell": 6}}, "r²SCAN+rVV10 against rev-vdW-DF2": {"on_each_member's_sign": {"agree": 7, "disagree": 0}, "on_each_pair's_order": {"agree": 15, "disagree": 0, "too_close_to_tell": 6}, "mean_difference": -0.126, "mean_absolute_difference_as_percent_of_the_mean_size": 6.9, "mean_absolute_difference_in_changes_between_members_as_percent_of_their_mean_size": 5.3}, "optB88-vdW against rev-vdW-DF2": {"on_each_member's_sign": {"agree": 7, "disagree": 0}, "on_each_pair's_order": {"agree": 15, "disagree": 0, "too_close_to_tell": 6}, "mean_difference": 0.0357, "mean_absolute_difference_as_percent_of_the_mean_size": 2.0, "mean_absolute_difference_in_changes_between_members_as_percent_of_their_mean_size": 4.4}, "BEEF-vdW against rev-vdW-DF2": {"on_each_member's_sign": {"agree": 7, "disagree": 0}, "on_each_pair's_order": {"agree": 15, "disagree": 0, "too_close_to_tell": 6}, "mean_difference": 0.0729, "mean_absolute_difference_as_percent_of_the_mean_size": 4.0, "mean_absolute_difference_in_changes_between_members_as_percent_of_their_mean_size": 5.9}}}]}